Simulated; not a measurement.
{"formula": "Ca5Ir2Bi", "space_group": "I4/mcm", "property": "orbital make-up of the electronic states", "method": {"name": "r²SCAN, with Löwdin's projections of the states", "program": "our DFT code", "known_error": "In our tests on 61 crystals, our DFT code and VASP agreed within 0.05 eV on a centre and 1 point on a share nine times in ten, but another choice of orbitals often changes a share by 10 to 60% of itself, and typically moves a centre by 0.1 eV, or by 0.3 for an early metal's d and 0.7 for a metal's p."}, "notes": ["Our DFT code projects the states on free atoms' orbitals, made orthogonal by Löwdin's method, and our own script averages over energy, so counts and shares are approximate.", "A shell's centre is the mean energy of the middle 80% of its filled states, over all its element's atoms, and its marks are the means around their 10% and 90% points. Its count includes its share of the bonds, so a formally empty shell has one too.", "Energies are from the Fermi level, and states are counted down to −12 eV, or −17 for Bi 6s and Bi 6p. A shell may have gaps between its marks, so its centre is a mean and needn't be a level. Weight in a distant band can pull a mark far out, and the centre too.", "Densities of states are of both spins, and are converged to about 5%, except beside narrow peaks and in dips. Those at the Fermi level are averaged over about 0.1 eV, so beside a steep edge they take in its tail.", "The empty d shell of Ca is projected on for the shares, and not for the counts.", "The d shell of Ca is wide enough to take in part of the neighbours' states, so its weight at the Fermi level can be too high.", "These states are calculated without spin–orbit coupling, which would split Bi 6p and Ir 5d."], "caution": "Some of these results are doubtful; see the notes after them.", "values": {"filled_shells": {"Ir 5d": {"electrons_per_atom": 8.8, "centre_eV": -1.93, "lower_mark_eV": -3.1, "upper_mark_eV": -0.7}, "Bi 6s": {"electrons_per_atom": 1.9, "centre_eV": -10.91, "lower_mark_eV": -11.0, "upper_mark_eV": -9.5}, "Bi 6p": {"electrons_per_atom": 4.8, "centre_eV": -2.37, "lower_mark_eV": -3.3, "upper_mark_eV": -1.3}}, "states_at_the_fermi_level_per_eV_per_atom": 0.4, "mean_states_per_eV_per_atom_in_ranges_from_the_fermi_level": {"−1.5 to 0 eV": 0.72, "−0.3 to 0 eV": 0.35, "0 to 0.3 eV": 0.39, "0 to 1.5 eV": 0.56}, "shares_at_the_fermi_level_percent": {"Ca 3d": 38, "Ir 5d": 14, "Bi 6p": 6, "Bi 6s": 1, "the rest": 41}, "states_at_the_fermi_level_per_eV_per_atom_of_its_element": {"Ca 3d": 0.24, "Ir 5d": 0.22, "Bi 6s": 0.033, "Bi 6p": 0.19}}, "structure": {"cell": {"a": 7.712, "c": 14.89}, "sites": [["Ca", "4c", 0, 0, 0], ["Ca", "16l", 0.1753, 0.6753, 0.1275], ["Ir", "8h", 0.3823, 0.8823, 0], ["Bi", "4a", 0, 0, 0.25]], "relaxed_in": "r²SCAN", "starting_structure": "a guess, made by putting other elements into another crystal's structure, and relaxing or resizing it with learned potentials"}, "ground_state": {"method": "r²SCAN", "program": "our DFT code", "energy_above_hull_meV_per_atom": 3, "magnetic_order": "none"}, "notes_on_the_results": {"notes": ["Within 1.5 eV of the Fermi level the density of states, per eV and atom and averaged over about 0.1 eV, is highest (1.77) at −0.80 eV. It stays above half of that from −0.97 to −0.63 eV. Within 1.5 eV of the Fermi level it is lowest (0.16) at −1.20 eV.", "The rest of the states lies in shells that aren't named, such as most elements' outer s, or in no orbital, as between the atoms. At the Fermi level it is so large that the named shells are a poor description. Most metals' empty p shells aren't projected on, so their neighbours' counts and shares take in part of that weight."]}, "run_times": {"this_property": ["Our DFT code, r²SCAN single point with density of states, 2 runs (16 atoms, 5×5×5 k-mesh, 10×10×10 k-mesh for the density of states): 32 to 43 s each on 16 vCPUs (AMD EPYC).", "Of these, the runs added for the analysis of the shells (methods run: r²SCAN) used 8.5 vCPU-minutes.", "Of these, the runs added for the analysis of the Fermi level (methods run: r²SCAN) used 11 vCPU-minutes.", "A calculation may also rest on runs that weren't added for it."]}}